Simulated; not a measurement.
{"series": "Ordered monolayers: R = octyl; bare wurtzite ZnO(10-10); 4.47 molecules per nm²", "what_changes": "the head", "about": "These values are gathered from the members' own records, and the series may have further members that aren't given here. A pair of members is compared in the methods that have both. The methods disagree on it if two put it in opposite orders, each by more than any stated margin, and it's otherwise too close to tell if one is within that margin. Signs are counted likewise. A percentage is null where the mean size is within the margin. Agreement between methods doesn't show that they're right.", "quantities": [{"quantity": "the energy of the equation, per molecule, in eV", "methods_and_checks": ["Plane-wave PAW DFT in VASP 6.6.1, at 0 K with no vibrations. rev-vdW-DF2 relaxed the structures, and r²SCAN+rVV10, optB88-vdW and BEEF-vdW are single points on those. These calculations missed our marks against measured monolayers, as their changes of work function are off by 69 to 87%, mostly too negative, and their energies are unchecked. A second, harder search of 55 random layers found a packing over 0.1 eV lower for 3 of them, by up to 0.3 eV (16%). It moved their changes of work function, which depend strongly on the packing, by about 0.14 eV (12%) on average, and by up to 1.6 eV."], "members": [{"member": "R–COOH → RCOO* + H*", "rev-vdW-DF2": -2.54, "r²SCAN+rVV10": -2.71, "optB88-vdW": -2.93, "BEEF-vdW": -2.32}, {"member": "R–NH₂ → RNH₂*", "rev-vdW-DF2": -1.87, "r²SCAN+rVV10": -2.0, "optB88-vdW": -2.21, "BEEF-vdW": -1.43}, {"member": "R–OH → RO* + H*", "note": "Protons moved as it relaxed. In each cell the molecules have given 2 to the face, where by the equation they give 3. The values are of the relaxed structure.", "rev-vdW-DF2": -1.94, "r²SCAN+rVV10": -2.07, "optB88-vdW": -2.29, "BEEF-vdW": -1.55}, {"member": "R–SH → RS* + H*", "rev-vdW-DF2": -2.34, "r²SCAN+rVV10": -2.49, "optB88-vdW": -2.66, "BEEF-vdW": -2.05}], "agreement": {"margin": 0.1, "all methods": {"on_each_member's_sign": {"agree": 4, "disagree": 0}, "on_each_pair's_order": {"agree": 5, "disagree": 0, "too_close_to_tell": 1}}, "r²SCAN+rVV10 against rev-vdW-DF2": {"on_each_member's_sign": {"agree": 4, "disagree": 0}, "on_each_pair's_order": {"agree": 5, "disagree": 0, "too_close_to_tell": 1}, "mean_difference": -0.145, "mean_absolute_difference_as_percent_of_the_mean_size": 6.7, "mean_absolute_difference_in_changes_between_members_as_percent_of_their_mean_size": 5.8}, "optB88-vdW against rev-vdW-DF2": {"on_each_member's_sign": {"agree": 4, "disagree": 0}, "on_each_pair's_order": {"agree": 5, "disagree": 0, "too_close_to_tell": 1}, "mean_difference": -0.35, "mean_absolute_difference_as_percent_of_the_mean_size": 16.1, "mean_absolute_difference_in_changes_between_members_as_percent_of_their_mean_size": 9.1}, "BEEF-vdW against rev-vdW-DF2": {"on_each_member's_sign": {"agree": 4, "disagree": 0}, "on_each_pair's_order": {"agree": 5, "disagree": 0, "too_close_to_tell": 1}, "mean_difference": 0.335, "mean_absolute_difference_as_percent_of_the_mean_size": 15.4, "mean_absolute_difference_in_changes_between_members_as_percent_of_their_mean_size": 31.5}}}, {"quantity": "the change of work function, in eV", "methods_and_checks": ["Plane-wave PAW DFT in VASP 6.6.1, at 0 K with no vibrations. rev-vdW-DF2 relaxed the structures, and r²SCAN+rVV10, optB88-vdW and BEEF-vdW are single points on those. These calculations missed our marks against measured monolayers, as their changes of work function are off by 69 to 87%, mostly too negative, and their energies are unchecked. A second, harder search of 55 random layers found a packing over 0.1 eV lower for 3 of them, by up to 0.3 eV (16%). It moved their changes of work function, which depend strongly on the packing, by about 0.14 eV (12%) on average, and by up to 1.6 eV."], "members": [{"member": "R–COOH → RCOO* + H*", "rev-vdW-DF2": -0.68, "r²SCAN+rVV10": -0.6, "optB88-vdW": -0.67, "BEEF-vdW": -0.52}, {"member": "R–NH₂ → RNH₂*", "rev-vdW-DF2": -2.6, "r²SCAN+rVV10": -2.59, "optB88-vdW": -2.61, "BEEF-vdW": -2.57}, {"member": "R–OH → RO* + H*", "note": "Protons moved as it relaxed. In each cell the molecules have given 2 to the face, where by the equation they give 3. The values are of the relaxed structure.", "rev-vdW-DF2": -1.0, "r²SCAN+rVV10": -0.95, "optB88-vdW": -1.0, "BEEF-vdW": -0.91}, {"member": "R–SH → RS* + H*", "rev-vdW-DF2": -0.69, "r²SCAN+rVV10": -0.6, "optB88-vdW": -0.68, "BEEF-vdW": -0.55}], "agreement": {"margin": 0.3, "all methods": {"on_each_member's_sign": {"agree": 4, "disagree": 0}, "on_each_pair's_order": {"agree": 5, "disagree": 0, "too_close_to_tell": 1}}, "r²SCAN+rVV10 against rev-vdW-DF2": {"on_each_member's_sign": {"agree": 4, "disagree": 0}, "on_each_pair's_order": {"agree": 5, "disagree": 0, "too_close_to_tell": 1}, "mean_difference": 0.0575, "mean_absolute_difference_as_percent_of_the_mean_size": 4.6, "mean_absolute_difference_in_changes_between_members_as_percent_of_their_mean_size": 4.4}, "optB88-vdW against rev-vdW-DF2": {"on_each_member's_sign": {"agree": 4, "disagree": 0}, "on_each_pair's_order": {"agree": 5, "disagree": 0, "too_close_to_tell": 1}, "mean_difference": 0.0025, "mean_absolute_difference_as_percent_of_the_mean_size": 0.6, "mean_absolute_difference_in_changes_between_members_as_percent_of_their_mean_size": 1.2}, "BEEF-vdW against rev-vdW-DF2": {"on_each_member's_sign": {"agree": 4, "disagree": 0}, "on_each_pair's_order": {"agree": 5, "disagree": 0, "too_close_to_tell": 1}, "mean_difference": 0.105, "mean_absolute_difference_as_percent_of_the_mean_size": 8.5, "mean_absolute_difference_in_changes_between_members_as_percent_of_their_mean_size": 7.2}}}]}